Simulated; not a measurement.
{"material": "amorphous As₄₆Si₁₀Se₂₂.₄S₂₁.₆", "family": "chalcogenide glasses", "design": {"Ge": 0, "As": 46, "Sb": 0, "Si": 10, "Ga": 0, "chalcogens": {"Se": 51, "S": 49}}, "nominal_atomic_percent": {"As": 46, "Si": 10, "Se": 22.44, "S": 21.56}, "method": "One small cell of this glass, which a learned potential quenched from the melt. r²SCAN-D3 in the DFT code relaxed the atoms without spin, in a cell whose volume the potential had set, and HSE06 was run on the result. A gap lies between a cell's highest filled and lowest empty levels at Γ. The gap without tail states leaves about four orbitals per hundred atoms out of each band. The formation energy is from the elements' crystals, with no correction. The quench is many orders of magnitude faster than any real melt's, and the glass has no hydrogen or pores, so a deposited film may be denser or lighter. This composition may crystallise or unmix when it is really melted. In tests r²SCAN-D3 lowered the potential's resting cells by 20 to 75 meV/atom, so the potential's structures are approximate.", "check_against_measurements": "None of these values has been checked against measurements.", "atoms_in_the_cell": {"As": 36, "S": 17, "Se": 18, "Si": 8}, "shows_crystalline_order": false, "formation_energy_ev_per_atom": -0.142, "r2scan_gap_ev": 1.279, "r2scan_gap_without_tail_states_ev": 1.84, "hse06_gap_ev": 1.686, "hse06_gap_without_tail_states_ev": 2.324, "relaxation": {"converged": true, "steps": 25, "energy_change_ev": -2.105, "largest_force_left_ev_per_angstrom": 0.035}, "structure_from_the_learned_potential": {"cubic_cell_side_angstrom": 13.239, "positions_angstrom": {"As": [[0.09, 11.417, 2.493], [0.078, 7.302, 6.776], [7.783, 0.57, 11.031], [4.52, 8.942, 11.03], [10.932, 12.198, 11.222], [7.982, 11.438, 0.186], [2.03, 4.293, 9.667], [11.702, 3.949, 1.306], [11.773, 12.091, 4.369], [0.485, 1.699, 2.678], [12.058, 6.244, 0.421], [11.373, 8.037, 3.805], [9.89, 6.055, 3.452], [11.143, 5.979, 6.981], [5.446, 8.3, 1.228], [5.937, 9.932, 6.365], [9.554, 9.011, 5.214], [9.433, 3.856, 0.27], [5.539, 11.453, 13.02], [5.946, 1.654, 0.682], [8.561, 11.473, 11.025], [3.656, 7.494, 12.918], [0.808, 3.659, 7.605], [10.461, 2.938, 11.451], [5.089, 12.846, 1.792], [8.28, 0.652, 0.225], [9.778, 6.179, 12.723], [8.665, 10.009, 3.111], [1.921, 12.983, 3.198], [10.772, 5.248, 10.653], [11.809, 9.888, 11.845], [9.504, 12.345, 3.395], [6.994, 1.697, 7.632], [8.334, 12.448, 5.621], [12.704, 2.961, 12.501], [13.084, 5.225, 11.613]], "S": [[0.457, 10.118, 10.608], [3.52, 4.183, 1.264], [2.068, 8.915, 0.46], [7.616, 1.359, 5.472], [1.244, 6.42, 2.903], [2.935, 13.184, 1.187], [4.19, 7.407, 9.381], [12.576, 9.427, 7.207], [0.68, 7.098, 8.958], [5.652, 3.512, 7.319], [2.547, 12.04, 9.237], [11.901, 4.164, 8.116], [7.359, 6.534, 8.102], [4.252, 8.395, 3.173], [6.443, 11.484, 4.767], [10.834, 8.639, 10.183], [6.299, 4.73, 10.59]], "Se": [[6.683, 6.189, 1.367], [6.07, 11.341, 8.324], [6.688, 2.828, 2.659], [10.544, 9.169, 1.861], [11.193, 4.696, 4.952], [3.744, 0.722, 6.707], [8.242, 7.029, 4.914], [1.523, 3.193, 4.242], [3.532, 10.172, 6.23], [3.056, 2.239, 10.247], [1.071, 9.695, 3.882], [0.254, 1.347, 8.049], [10.991, 13.099, 0.152], [11.955, 1.232, 4.271], [5.437, 0.001, 11.364], [8.836, 3.141, 8.334], [6.855, 8.324, 11.294], [4.5, 5.227, 4.362]], "Si": [[3.959, 11.89, 7.648], [2.394, 0.82, 8.552], [6.148, 6.732, 9.842], [2.65, 4.807, 3.115], [7.032, 4.484, 8.588], [12.727, 8.835, 9.238], [2.228, 8.302, 2.49], [5.343, 4.629, 2.337]]}}, "structure_relaxed_by_dft": {"cubic_cell_side_angstrom": 13.239, "positions_angstrom": {"As": [[13.064, 11.309, 2.369], [0.209, 7.425, 6.914], [7.711, 0.877, 11.116], [4.261, 9.138, 11.119], [10.973, 12.259, 11.545], [7.784, 11.78, 0.346], [2.108, 4.551, 9.824], [11.818, 3.496, 1.401], [11.725, 12.076, 4.351], [0.476, 1.776, 2.784], [0.163, 4.893, 0.021], [10.898, 7.663, 2.753], [9.523, 5.649, 3.27], [11.33, 6.01, 6.726], [5.249, 8.318, 1.261], [5.917, 10.01, 6.292], [9.749, 8.681, 4.78], [9.695, 4.206, 0.216], [5.45, 11.621, 12.899], [5.692, 1.87, 0.662], [8.575, 11.785, 11.237], [3.498, 7.506, 12.905], [1.188, 3.928, 7.522], [10.423, 2.728, 11.578], [4.755, 13.0, 1.585], [7.984, 1.038, 0.325], [11.244, 6.081, 12.827], [8.393, 9.974, 3.132], [1.699, 12.855, 2.973], [11.241, 4.894, 10.603], [11.744, 9.94, 12.094], [9.424, 12.238, 3.393], [7.384, 1.858, 7.618], [8.4, 12.392, 5.677], [12.367, 1.805, 12.949], [0.11, 3.688, 11.012]], "S": [[0.395, 10.138, 10.764], [3.38, 4.412, 1.384], [1.678, 8.585, 0.521], [8.267, 1.419, 5.565], [1.099, 6.326, 3.277], [2.596, 13.163, 0.923], [4.095, 7.589, 9.425], [12.498, 9.468, 7.34], [0.273, 7.051, 9.171], [5.964, 3.618, 7.218], [2.626, 12.267, 9.291], [12.181, 4.162, 7.731], [7.279, 6.852, 8.136], [3.986, 8.653, 3.103], [6.331, 11.815, 4.937], [10.653, 8.908, 10.36], [6.333, 4.932, 10.544]], "Se": [[6.509, 6.202, 1.351], [6.125, 11.1, 8.469], [6.321, 2.783, 2.821], [9.538, 9.006, 1.239], [11.398, 4.887, 4.608], [4.25, 0.769, 6.908], [8.191, 6.826, 4.867], [1.891, 2.916, 4.388], [3.522, 10.303, 6.292], [3.337, 2.518, 10.281], [0.634, 9.527, 3.908], [0.708, 1.595, 7.787], [11.117, 13.09, 0.559], [11.801, 1.254, 4.152], [5.464, 13.212, 11.078], [9.036, 3.506, 8.399], [6.596, 8.52, 11.449], [4.429, 5.413, 4.493]], "Si": [[4.102, 11.908, 7.79], [2.741, 1.069, 8.62], [6.059, 6.95, 9.89], [2.583, 4.804, 3.32], [7.164, 4.755, 8.563], [12.557, 8.941, 9.398], [1.955, 8.202, 2.596], [5.216, 4.72, 2.459]]}}, "run_times": ["a learned potential's quench at 0.5 K/ps in LAMMPS, 4 melts to a run, 4 runs (399 to 401 atoms): 4,783 to 6,299 s each on 4 vCPUs (AMD EPYC).", "a learned potential's quench of 6 small cells in LAMMPS (79 atoms): 296 s on 4 vCPUs (AMD EPYC).", "r²SCAN-D3 relaxation, 6 runs (79 to 82 atoms): 104 to 1,209 s each on 16 vCPUs (Intel Xeon).", "r²SCAN-D3 single point, 6 runs (79 to 82 atoms): 9 to 30 s each on 16 vCPUs (AMD EPYC, Intel Xeon).", "HSE06 single point, 6 runs (79 to 82 atoms): 37 to 75 s each on 16 vCPUs (Intel Xeon)."]}